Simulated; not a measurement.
{"formula": "AgGaCr4Se8", "space_group": "F-43m", "property": "magnetocrystalline anisotropy and orbital moments", "method": {"name": "r²SCAN with spin–orbit coupling, by second variation with a local stand-in for r²SCAN's exchange–correlation kernel in the spins' response", "program": "dft", "known_error": "We haven't tested its orbital moments against measurements."}, "notes": ["The crystal and its order are cubic, so to second order in the coupling no direction is favoured. The fourth-order constant that is left isn't calculated.", "Orbital moments are means over a site's atoms, within atomic spheres, in second variation, and positive where parallel to the atom's spin.", "The finest k-mesh has 64 points, with 167 empty bands and a smearing of 0.05 eV.", "An element's sites are numbered as they come in the structure.", "The remaining notes are on the crystal's structure and ground state.", "r²SCAN can choose the wrong magnetic order, or give one to a crystal that really has none."], "caution": "The crystal's structure or ground state is in some doubt; see the notes after the results.", "structure": {"cell": {"a": 10.648}, "sites": [["Ag", "4a", 0, 0, 0], ["Ga", "4c", 0.25, 0.25, 0.25], ["Cr", "16e", 0.6287, 0.6287, 0.6287], ["Se", "16e", 0.3838, 0.3838, 0.3838], ["Se", "16e", 0.8616, 0.8616, 0.8616]], "relaxed_in": "r²SCAN", "starting_structure": "a guess, made by putting other elements into another crystal's structure, and relaxing or resizing it with learned potentials"}, "values": {"anisotropy_constant_MJ_per_m3": null, "spin_magnetisation_T": 0.46, "orbital_moments_μB": {"spins along a": {"Ag": 0.004, "Cr": -0.005, "Se2": 0.004}}}, "ground_state": {"method": "r²SCAN", "program": "dft", "energy_above_hull_meV_per_atom": 0, "magnetic_order": "ferromagnetic"}, "notes_on_the_results": {"notes": ["Spin–orbit coupling is added to the collinear state by second variation. In r²SCAN the spin moments within atomic spheres are Ag −0.04, Ga 0.03, Cr 2.92, Se1 −0.06, Se2 −0.14 μB. Without spin–orbit coupling, and on a rough k-mesh, the gap is about 0.1 eV.", "The remaining notes are on the crystal's structure and ground state.", "The gap depends on the magnetic order: on the k-points of the final runs in r²SCAN, an order with opposed spins at +1.1 meV per Cr has a gap about 0.6 eV wider than the given order's.", "Calculated moments can open a gap as narrow as this crystal's in one that is really a metal, as r²SCAN's do in TaSe₂, though a real gap may also be wider."]}, "run_times": {"this_property": ["r²SCAN single point with force-theorem magnetic anisotropy (14 atoms, 4×4×4 k-mesh, spin-polarised): 69 s on 4 vCPUs (AMD EPYC)."]}}